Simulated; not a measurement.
{"material": "P4/mbm Hf₃Si₂(111) on Ia-3 La₂O₃(110)", "family": "metals on semiconductors and insulators", "design": {"substrate": "La2O3 Ia-3", "film": "Hf3Si2", "fit": 1}, "method": "One abrupt interface between two stoichiometric slabs in vacuum, at 0 K, with the film strained to the substrate. Indices are on the axes of each space group's standard setting. Each crystal was relaxed beforehand in r²SCAN+rVV10 in VASP. The learned potential PET-MAD ranked its faces and endings, and with D3 chose the arrangement, and but for magnetic metals and some other magnets set the film's thinning and inner displacements and each slab's far face, which DFT holds as they are. r²SCAN+rVV10 in our DFT code (PAW, 480 eV, dipole correction) relaxed up to 6 Å on each side of the interface, and the same atoms of each slab alone, for up to three pairs of endings. The values are those of the pair with the highest work of separation less the cost of its two cuts, which is the potential's less what the bare slabs gain in DFT. Band edges are those of the unstrained bulk crystals in HSE06, plus any spin–orbit shift from r²SCAN in VASP, lined up by the atoms' potentials in each slab's middle, and followed to the interface along any field there.", "check_against_measurements": {"summary": "The barriers were compared with published measurements on 249 pairs, whatever face was measured and with a pair's two barriers related by its measured gap, and were 0.45 eV off for electrons and 0.53 for holes (root mean square), with the largest misses on wide gaps. Their differences between two substrates under one metal beat predicting none, though for electrons only narrowly without the gaps of over 5 eV, but those between two metals on one substrate didn't: they were 0.44 eV off against 0.38, though 70% of those measured at 0.2 eV or more had the right sign. The works were compared with those of 62 pairs, mostly from liquid drops on ceramics or glass and then raised by 28% (the median by which the solid metals' calculated surface energies exceed their liquids' measured surface tensions), and were 0.76 J/m² too high on average, most of all on nitrides, SiC and diamond, and their differences were worse than predicting none (1.04 against 0.54 J/m²). The dipole is unchecked. Where two metals' barriers were calculated to differ by 0.65 eV or more, the measured difference was typically a third of that, so a ranking of metals is the calculation's, and may not hold in real contacts. The 25 electron barriers that were calculated at 0.6 eV or less, with 1.5 eV or more for holes, were 0.5 eV too low on average. About a fifth of the library was added after this comparison: most of its magnets, ordered alloys and semimetals, every crystal of over 24 atoms, and those with Pr, Nd or a noble gas. Eleven electron barriers with those metals, seven of them Cr's, were then 0.77 eV off, or 0.43 without Cr on BN, which was 2.2 eV too low. Three more were stopped unfinished.", "properties": {"electron barrier": {"bar": "missed, with an error in a change of substrate of 0.63 eV, against a bar of 0.40 and 1.31 for predicting no change", "least_change_taken_as_resolved": "0.65 eV"}, "hole barrier": {"bar": "missed, with an error in a change of substrate of 0.80 eV, against a bar of 0.40 and 1.71 for predicting no change", "least_change_taken_as_resolved": "0.8 eV"}}, "failed": {"a barrier's change between two metals on one substrate": "an error of 0.44 eV, against a bar of 0.40 and 0.38 for predicting no change", "work of separation": "an error in a change of 1.04 J/m², against a bar of 0.45 and 0.54 for predicting no change"}}, "known_limit": "Against measurements of liquid metals on crystals with a gap, this method's works of separation did worse than predicting no change. They are those of ideal, clean faces, and can be many times the measured ones, above all on diamond, SiC and nitrides.", "warnings": ["Only those faces of La₂O₃ that have small cells were tried, so it may have one of lower energy.", "Nothing tests how far the two crystals would react in time, or whether this interface could be grown. Other faces, endings or oxygen contents can give very different values."], "substrate": {"formula": "La2O3", "space_group": "Ia-3", "lattice_lengths_A": [11.335, 11.335, 11.335], "face": "(110)", "cells_in_the_ending": 1, "outer_planes_before_relaxing": "LaO₃, La₃O₃ at 0.4 Å, La₃O₄ at 2.2 Å, LaO₂ at 2.5 Å", "on_the_relaxed_bare_face": "each element's outermost atom lies at a depth of 0.0 Å for O and 0.1 Å for La", "hse06_gap_eV": 4.91, "r2scan_rvv10_gap_without_spin_orbit_coupling_eV": 3.78, "spin_orbit_coupling_included": true, "bare_ionisation_energy_eV": 5.17, "bare_electron_affinity_eV": 0.26}, "film": {"formula": "Hf3Si2", "space_group": "P4/mbm", "lattice_lengths_A": [6.986, 6.986, 3.644], "face": "(111)", "cells_in_the_ending": 1, "outer_planes_before_relaxing": "HfSi, Hf₄ at 1.0 Å, HfSi at 1.9 Å, Si₂ at 2.5 Å", "on_the_relaxed_bare_face": "each element's outermost atom lies at a depth of 0.0 Å for Hf and 0.0 Å for Si", "note": "The lattice lengths are the unstrained crystal's, and the bare levels the strained film's.", "bare_work_function_eV": 3.91}, "fit": "3 cells of Hf₃Si₂(111) on 2 of La₂O₃(110), with [1-10] along [1-1-1], in 181.7 Å² and 320 atoms; the film is strained by +4.5% and −4.5% in the plane and +0.3% along its normal", "values": {"electron_barrier_eV": 1.02, "hole_barrier_eV": 3.9, "work_of_separation_J_per_m2": 1.59, "shortest_distance_across_A": 1.98, "interface_dipole_eV": 2.64}, "standard_errors": {"work_of_separation_J_per_m2": 0.02, "electron_barrier_eV": 0.04, "hole_barrier_eV": 0.04, "interface_dipole_eV": 0.03}, "definitions": {"electron_barrier_eV": "The substrate's conduction edge less the Fermi level.", "hole_barrier_eV": "The Fermi level less the substrate's valence edge.", "work_of_separation_J_per_m2": "The energy to part the interface into two relaxed slabs, with the film still strained.", "shortest_distance_across_A": "The shortest distance between an atom of the substrate and one of the film.", "interface_dipole_eV": "How far joining raises the film's levels against the substrate's, from where a common vacuum level puts them.", "standard_errors": "Rough allowances for tied endings, a field in a slab, charge in r²SCAN's bands or a semimetal's gap on the k-mesh. They aren't statistical, and leave out the method's own error."}, "search": ["the learned potential PET-MAD, with D3's dispersion, relaxed 96 placings of 6 pairs of endings, and has a work of separation of 1.60 J/m² for this one", "La₂O₃ ends, before relaxing and in one cell of its face, in LaO₃, La₃O₃ at 0.4 Å, La₃O₄ at 2.2 Å, LaO₂ at 2.5 Å", "Hf₃Si₂ ends, before relaxing and in one cell of its face, in HfSi, Hf₄ at 1.0 Å, HfSi at 1.9 Å, Si₂ at 2.5 Å"], "other_endings": ["in the same DFT with La₂O₃ ending in La₃O₄, LaO₂ at 0.4 Å, LaO₃ at 2.0 Å, La₃O₃ at 2.4 Å, which ranks 0.03 J/m² behind: electron barrier 1.09 eV, hole barrier 3.82 eV, dipole +2.69 eV and work of separation 1.56 J/m², with a bare ionisation energy of 5.04 eV for La₂O₃ and Hf–O nearest across (its joined cell's furthest atom, of O, moved 1.07 Å)", "in the same DFT with Hf₃Si₂ ending in Si, HfSi at 0.6 Å, Hf₄ at 1.5 Å, HfSi at 2.3 Å (the cut goes through a plane of Si₂, and leaves it partly filled, with Si), which ranks 0.36 J/m² behind: electron barrier 1.57 eV, hole barrier 3.34 eV, dipole +2.57 eV and work of separation 1.28 J/m², with a bare work function of 4.39 eV for Hf₃Si₂ and Hf–O nearest across (its joined cell's furthest atom, of Si, moved 0.91 Å)", "another pair of endings ties with the first, in this ranking or in the potential's alone, so its values could have come first"], "bonding": "shortest distance across 1.98 Å (Hf–O, the film's atom first); contacts within 1.17 times their covalent radii and 0.7 Å of both atoms' shortest: Hf–O 4.4 per nm² at 1.98–2.17 Å, Si–La 2.8 per nm² at 2.90–3.60 Å, Hf–La 4.4 per nm² at 2.95–3.89 Å", "structure": {"cell_A": [[9.816, 0.0, 0.0], [3.272, 18.51, 0.0], [0.0, 0.0, 44.8]], "symbols": "La O O O La La O O O La O La O O La La O O La O La O O O La La O O O La O La O O La La O O La O La O O O La La O O O La O La O O La La O O La O La O O O La La O O O La O La O O La La O O La O La O O O La La O O O La O La O O La La O O La O La O O O La La O O O La O La O O La La O O La O La O O O La La O O O La O La O O La La O O La O La O O O La La O O O La O La O O La La O O La O La O O O La La O O O La O La O O La La O O La O La O O O La La O O O La O La O O La La O O La O Si Si Hf Si Hf Hf Hf Hf Si Hf Si Si Hf Si Hf Hf Hf Hf Si Hf Si Si Hf Si Hf Hf Hf Hf Si Hf Si Si Hf Si Hf Hf Hf Hf Si Hf Si Si Hf Si Hf Hf Hf Hf Si Hf Si Si Hf Si Hf Hf Hf Hf Si Hf Si Si Hf Si Hf Hf Hf Hf Si Hf Si Si Hf Si Hf Hf Hf Hf Si Hf Si Si Hf Si Hf Hf Hf Hf Si Hf Si Si Hf Si Hf Hf Hf Hf Si Hf Si Si Hf Si Hf Hf Hf Hf Si Hf Si Si Hf Si Hf Hf Hf Hf Si Hf", "substrate_atoms": 200, "positions_from_the_learned_potential_A": [[1.87, 5.61, 6.69], [5.87, 8.56, 6.78], [5.57, 0.93, 6.74], [4.21, 5.54, 6.87], [4.71, 3.2, 6.93], [7.98, 7.83, 6.89], [6.94, 3.51, 7.18], [2.18, 3.46, 7.09], [9.39, 5.98, 6.98], [7.86, 1.27, 7.09], [8.99, 9.18, 8.4], [4.75, 7.07, 8.48], [2.24, 6.88, 8.57], [9.24, 2.4, 8.71], [8.24, 4.6, 8.71], [8.15, 18.5, 8.76], [7.16, 6.83, 8.81], [4.27, 2.35, 9.04], [1.77, 2.19, 9.02], [7.27, 0.12, 9.05], [8.36, 7.96, 10.6], [7.11, 3.47, 10.63], [4.34, 5.98, 10.62], [9.27, 5.66, 10.74], [1.82, 6.04, 10.8], [8.34, 1.43, 10.8], [2.22, 3.69, 10.87], [10.68, 8.36, 10.93], [0.89, 0.88, 10.95], [4.74, 3.62, 11.0], [4.17, 9.25, 12.48], [7.99, 4.76, 12.55], [7.33, 7.17, 12.57], [4.06, 2.02, 12.69], [4.91, 6.94, 12.78], [1.64, 2.31, 12.78], [9.03, 2.61, 12.87], [2.49, 6.72, 12.99], [1.82, 9.12, 13.01], [5.65, 4.64, 13.08], [8.37, 1.02, 14.55], [2.38, 3.73, 14.62], [8.92, 5.52, 14.64], [1.04, 0.95, 14.71], [7.99, 7.83, 14.78], [4.72, 3.21, 14.78], [10.37, 8.24, 14.85], [5.5, 7.94, 14.92], [5.99, 1.17, 14.94], [1.45, 5.92, 15.01], [5.76, 4.56, 16.48], [1.45, 2.45, 16.56], [8.77, 2.27, 16.57], [2.72, 7.07, 16.69], [4.91, 0.0, 16.78], [8.18, 4.63, 16.78], [3.82, 2.18, 16.87], [7.59, 6.98, 16.99], [5.09, 6.81, 17.01], [10.6, 4.7, 17.08], [5.09, 3.34, 18.56], [10.37, 8.09, 18.63], [1.04, 1.32, 18.65], [5.99, 1.01, 18.72], [8.37, 1.42, 18.79], [1.82, 6.05, 18.79], [5.5, 8.3, 18.86], [7.44, 3.73, 18.93], [4.17, 5.53, 18.95], [7.99, 8.23, 19.02], [0.93, 4.68, 20.61], [4.71, 0.13, 20.52], [4.01, 2.55, 20.57], [7.37, 6.69, 20.76], [1.62, 2.31, 20.79], [4.93, 6.89, 20.8], [2.5, 7.27, 20.96], [9.02, 2.11, 20.97], [8.37, 4.53, 20.96], [5.62, 18.48, 21.09], [1.77, 5.69, 22.64], [5.76, 8.19, 22.69], [5.64, 0.97, 22.58], [4.19, 5.63, 22.78], [4.69, 3.27, 22.74], [8.05, 7.91, 22.84], [7.02, 3.68, 22.74], [2.26, 3.38, 22.93], [9.19, 5.87, 23.03], [7.98, 1.28, 22.96], [9.1, 9.11, 24.91], [4.66, 7.09, 24.66], [2.3, 7.01, 25.17], [9.34, 2.64, 24.21], [8.11, 4.55, 24.63], [7.97, 18.38, 24.44], [6.75, 6.41, 25.43], [4.26, 2.34, 24.94], [1.65, 2.18, 24.81], [7.41, 0.17, 25.17], [8.41, 14.86, 6.69], [12.41, 17.82, 6.78], [2.3, 10.19, 6.74], [10.75, 14.8, 6.87], [11.25, 12.46, 6.93], [4.71, 17.09, 6.89], [3.67, 12.77, 7.18], [8.73, 12.71, 7.09], [6.11, 15.23, 6.98], [4.59, 10.53, 7.09], [5.72, 18.43, 8.4], [11.3, 16.33, 8.48], [8.78, 16.13, 8.57], [5.97, 11.66, 8.71], [4.97, 13.86, 8.71], [11.42, 9.25, 8.76], [3.88, 16.08, 8.81], [10.81, 11.6, 9.04], [8.31, 11.45, 9.02], [4.0, 9.37, 9.05], [5.09, 17.21, 10.6], [3.83, 12.73, 10.63], [10.88, 15.23, 10.62], [6.0, 14.91, 10.74], [8.37, 15.3, 10.8], [5.07, 10.68, 10.8], [8.77, 12.94, 10.87], [7.41, 17.61, 10.93], [7.43, 10.14, 10.95], [11.28, 12.87, 11.0], [10.71, 18.5, 12.48], [4.72, 14.01, 12.55], [4.06, 16.42, 12.57], [10.6, 11.27, 12.69], [11.45, 16.2, 12.78], [8.18, 11.57, 12.78], [5.76, 11.86, 12.87], [9.03, 15.97, 12.99], [8.37, 18.38, 13.01], [12.19, 13.89, 13.08], [5.09, 10.28, 14.55], [8.92, 12.98, 14.62], [5.65, 14.77, 14.64], [7.59, 10.21, 14.71], [4.72, 17.09, 14.78], [11.27, 12.46, 14.78], [7.1, 17.5, 14.85], [12.05, 17.19, 14.92], [2.72, 10.42, 14.94], [7.99, 15.17, 15.01], [2.49, 13.81, 16.48], [7.99, 11.7, 16.56], [5.5, 11.53, 16.57], [9.26, 16.33, 16.69], [11.45, 9.25, 16.78], [4.91, 13.88, 16.78], [10.37, 11.44, 16.87], [4.31, 16.24, 16.99], [11.64, 16.06, 17.01], [7.33, 13.95, 17.08], [11.64, 12.59, 18.56], [7.1, 17.34, 18.63], [7.59, 10.57, 18.65], [2.72, 10.27, 18.72], [5.09, 10.68, 18.79], [8.37, 15.3, 18.79], [12.05, 17.56, 18.86], [4.17, 12.99, 18.93], [10.71, 14.78, 18.95], [4.72, 17.48, 19.02], [7.47, 13.84, 20.47], [11.28, 9.41, 20.59], [10.64, 11.8, 20.63], [4.06, 15.91, 20.7], [8.2, 11.57, 20.82], [11.45, 16.2, 20.75], [9.05, 16.51, 20.82], [5.8, 11.35, 20.9], [5.12, 13.76, 20.89], [8.93, 9.25, 21.19], [8.44, 14.89, 22.49], [12.19, 17.57, 22.74], [2.25, 10.22, 22.77], [10.92, 14.86, 22.66], [11.32, 12.57, 22.84], [4.7, 17.05, 22.76], [3.92, 12.79, 22.73], [8.92, 12.56, 22.98], [6.05, 15.09, 22.88], [4.76, 10.4, 22.82], [2.35, 0.12, 24.18], [11.2, 16.35, 24.55], [8.95, 16.38, 24.14], [6.36, 11.57, 23.97], [5.28, 13.57, 24.43], [1.94, 9.63, 24.99], [3.56, 15.24, 24.96], [10.68, 12.05, 25.31], [8.36, 11.44, 25.03], [4.13, 9.25, 24.75], [0.86, 1.97, 38.1], [2.92, 8.12, 38.11], [9.36, 4.34, 37.56], [9.14, 7.04, 37.44], [1.88, 6.09, 36.73], [11.1, 12.28, 36.77], [2.84, 2.9, 36.63], [10.69, 9.11, 36.65], [4.41, 5.01, 36.03], [4.12, 7.75, 35.55], [0.8, 4.09, 35.19], [2.69, 10.29, 35.17], [9.19, 6.58, 34.71], [8.94, 9.28, 34.48], [1.66, 8.29, 33.69], [2.2, 2.11, 33.7], [2.7, 5.17, 33.71], [10.44, 11.4, 33.73], [4.19, 7.29, 32.93], [9.39, 3.82, 32.68], [10.43, 6.29, 32.24], [7.98, 6.32, 32.22], [8.98, 8.78, 31.79], [4.4, 5.31, 31.51], [11.28, 10.45, 30.81], [2.03, 4.27, 30.86], [2.51, 7.34, 30.65], [5.88, 7.42, 30.71], [4.05, 9.48, 30.0], [9.2, 6.03, 29.78], [10.19, 8.49, 29.29], [3.45, 2.34, 29.35], [4.43, 4.87, 28.87], [4.23, 7.57, 28.31], [6.75, 6.49, 27.47], [1.93, 6.73, 27.11], [2.28, 9.73, 28.05], [1.51, 3.62, 28.02], [9.41, 5.52, 27.15], [9.06, 8.36, 26.78], [9.59, 14.31, 38.1], [8.38, 1.95, 38.11], [8.27, 16.68, 37.56], [4.78, 0.87, 37.44], [10.61, 18.42, 36.73], [6.74, 6.11, 36.77], [11.56, 15.24, 36.63], [6.33, 2.94, 36.65], [3.31, 17.35, 36.03], [9.58, 1.58, 35.55], [9.53, 16.43, 35.19], [8.15, 4.12, 35.17], [4.83, 0.41, 34.71], [4.57, 3.11, 34.48], [7.11, 2.12, 33.69], [10.93, 14.45, 33.7], [11.42, 17.51, 33.71], [6.07, 5.23, 33.73], [9.65, 1.12, 32.93], [8.3, 16.16, 32.68], [6.08, 0.12, 32.27], [3.62, 0.15, 32.25], [4.66, 2.61, 31.82], [3.28, 17.65, 31.53], [6.93, 4.31, 30.8], [10.73, 16.61, 30.85], [7.96, 1.18, 30.68], [1.51, 1.25, 30.75], [9.49, 3.32, 30.04], [8.12, 18.41, 29.85], [5.88, 2.35, 29.33], [12.12, 14.66, 29.28], [3.23, 17.22, 28.89], [9.68, 1.42, 28.28], [2.39, 0.29, 27.9], [7.32, 0.48, 27.12], [7.77, 3.52, 27.98], [10.17, 15.95, 27.97], [8.16, 17.88, 27.29], [4.63, 2.3, 26.87], [5.22, 8.14, 38.1], [7.28, 14.29, 38.11], [3.91, 10.51, 37.56], [3.68, 13.21, 37.44], [6.25, 12.26, 36.73], [5.65, 18.45, 36.77], [7.2, 9.07, 36.63], [5.23, 15.28, 36.65], [8.77, 11.18, 36.03], [8.49, 13.92, 35.55], [5.16, 10.26, 35.19], [7.06, 16.46, 35.17], [3.74, 12.75, 34.71], [3.48, 15.45, 34.48], [6.02, 14.46, 33.69], [6.57, 8.28, 33.7], [7.06, 11.34, 33.71], [4.98, 17.57, 33.73], [8.56, 13.46, 32.93], [3.94, 9.99, 32.68], [4.96, 12.46, 32.24], [2.51, 12.49, 32.22], [3.54, 14.95, 31.81], [8.74, 11.48, 31.5], [5.81, 16.69, 30.77], [6.37, 10.49, 30.75], [6.87, 13.56, 30.72], [10.22, 13.57, 30.71], [8.38, 15.68, 30.0], [3.69, 12.2, 29.75], [4.74, 14.7, 29.37], [7.76, 8.49, 29.2], [8.79, 11.01, 28.85], [8.58, 13.73, 28.27], [11.01, 12.65, 27.21], [6.1, 12.75, 27.91], [6.64, 15.76, 27.9], [5.76, 9.76, 27.82], [3.8, 11.79, 26.98], [3.59, 14.76, 26.89]], "relaxed_positions_A": [[1.87, 5.61, 6.69], [5.87, 8.56, 6.78], [5.57, 0.93, 6.74], [4.21, 5.54, 6.87], [4.71, 3.2, 6.93], [7.98, 7.83, 6.89], [6.94, 3.51, 7.18], [2.18, 3.46, 7.09], [9.39, 5.98, 6.98], [7.86, 1.27, 7.09], [8.99, 9.18, 8.4], [4.75, 7.07, 8.48], [2.24, 6.88, 8.57], [9.24, 2.4, 8.71], [8.24, 4.6, 8.71], [8.15, 18.5, 8.76], [7.16, 6.83, 8.81], [4.27, 2.35, 9.04], [1.77, 2.19, 9.02], [7.27, 0.12, 9.05], [8.36, 7.96, 10.6], [7.11, 3.47, 10.63], [4.34, 5.98, 10.62], [9.27, 5.66, 10.74], [1.82, 6.04, 10.8], [8.34, 1.43, 10.8], [2.22, 3.69, 10.87], [10.68, 8.36, 10.93], [0.89, 0.88, 10.95], [4.74, 3.62, 11.0], [4.17, 9.25, 12.48], [7.99, 4.76, 12.55], [7.33, 7.17, 12.57], [4.06, 2.02, 12.69], [4.91, 6.94, 12.78], [1.64, 2.31, 12.78], [9.03, 2.61, 12.87], [2.49, 6.72, 12.99], [1.82, 9.12, 13.01], [5.65, 4.64, 13.08], [8.37, 1.02, 14.55], [2.38, 3.73, 14.62], [8.92, 5.52, 14.64], [1.04, 0.95, 14.71], [7.99, 7.83, 14.78], [4.72, 3.21, 14.78], [10.37, 8.24, 14.85], [5.5, 7.94, 14.92], [5.99, 1.17, 14.94], [1.45, 5.92, 15.01], [5.76, 4.56, 16.48], [1.45, 2.45, 16.56], [8.77, 2.27, 16.57], [2.72, 7.07, 16.69], [4.91, 0.0, 16.78], [8.18, 4.63, 16.78], [3.82, 2.18, 16.87], [7.59, 6.98, 16.99], [5.09, 6.81, 17.01], [10.6, 4.7, 17.08], [5.09, 3.34, 18.56], [10.37, 8.09, 18.63], [1.04, 1.32, 18.65], [5.99, 1.01, 18.72], [8.37, 1.42, 18.79], [1.82, 6.05, 18.79], [5.5, 8.3, 18.86], [7.44, 3.73, 18.93], [4.17, 5.53, 18.95], [7.99, 8.23, 19.02], [0.92, 4.68, 20.59], [4.69, 0.14, 20.53], [4.0, 2.56, 20.56], [7.38, 6.68, 20.74], [1.61, 2.3, 20.85], [4.94, 6.9, 20.84], [2.53, 7.27, 20.96], [9.0, 2.09, 20.98], [8.4, 4.52, 20.99], [5.61, 18.47, 21.1], [1.83, 5.73, 22.72], [5.81, 8.19, 22.73], [5.64, 0.99, 22.56], [4.25, 5.66, 22.84], [4.68, 3.27, 22.78], [8.09, 7.94, 22.85], [7.01, 3.72, 22.76], [2.27, 3.43, 22.93], [9.22, 5.91, 23.02], [7.96, 1.3, 23.02], [9.11, 9.14, 24.86], [4.78, 7.1, 24.77], [2.37, 6.94, 25.1], [9.34, 2.74, 24.18], [8.12, 4.6, 24.64], [7.93, 18.38, 24.42], [7.18, 7.02, 25.74], [4.24, 2.32, 24.93], [1.64, 2.21, 24.87], [7.35, 0.15, 25.14], [8.41, 14.86, 6.69], [12.41, 17.82, 6.78], [2.3, 10.19, 6.74], [10.75, 14.8, 6.87], [11.25, 12.46, 6.93], [4.71, 17.09, 6.89], [3.67, 12.77, 7.18], [8.73, 12.71, 7.09], [6.11, 15.23, 6.98], [4.59, 10.53, 7.09], [5.72, 18.43, 8.4], [11.3, 16.33, 8.48], [8.78, 16.13, 8.57], [5.97, 11.66, 8.71], [4.97, 13.86, 8.71], [11.42, 9.25, 8.76], [3.88, 16.08, 8.81], [10.81, 11.6, 9.04], [8.31, 11.45, 9.02], [4.0, 9.37, 9.05], [5.09, 17.21, 10.6], [3.83, 12.73, 10.63], [10.88, 15.23, 10.62], [6.0, 14.91, 10.74], [8.37, 15.3, 10.8], [5.07, 10.68, 10.8], [8.77, 12.94, 10.87], [7.41, 17.61, 10.93], [7.43, 10.14, 10.95], [11.28, 12.87, 11.0], [10.71, 18.5, 12.48], [4.72, 14.01, 12.55], [4.06, 16.42, 12.57], [10.6, 11.27, 12.69], [11.45, 16.2, 12.78], [8.18, 11.57, 12.78], [5.76, 11.86, 12.87], [9.03, 15.97, 12.99], [8.37, 18.38, 13.01], [12.19, 13.89, 13.08], [5.09, 10.28, 14.55], [8.92, 12.98, 14.62], [5.65, 14.77, 14.64], [7.59, 10.21, 14.71], [4.72, 17.09, 14.78], [11.27, 12.46, 14.78], [7.1, 17.5, 14.85], [12.05, 17.19, 14.92], [2.72, 10.42, 14.94], [7.99, 15.17, 15.01], [2.49, 13.81, 16.48], [7.99, 11.7, 16.56], [5.5, 11.53, 16.57], [9.26, 16.33, 16.69], [11.45, 9.25, 16.78], [4.91, 13.88, 16.78], [10.37, 11.44, 16.87], [4.31, 16.24, 16.99], [11.64, 16.06, 17.01], [7.33, 13.95, 17.08], [11.64, 12.59, 18.56], [7.1, 17.34, 18.63], [7.59, 10.57, 18.65], [2.72, 10.27, 18.72], [5.09, 10.68, 18.79], [8.37, 15.3, 18.79], [12.05, 17.56, 18.86], [4.17, 12.99, 18.93], [10.71, 14.78, 18.95], [4.72, 17.48, 19.02], [7.45, 13.82, 20.44], [11.29, 9.42, 20.61], [10.64, 11.78, 20.62], [4.04, 15.89, 20.7], [8.19, 11.56, 20.85], [11.44, 16.21, 20.77], [9.03, 16.51, 20.81], [5.78, 11.3, 20.91], [5.1, 13.73, 20.93], [8.94, 9.25, 21.17], [8.42, 14.86, 22.48], [12.17, 17.59, 22.72], [2.26, 10.15, 22.82], [10.9, 14.82, 22.62], [11.31, 12.54, 22.89], [4.66, 17.03, 22.83], [3.9, 12.76, 22.75], [8.92, 12.54, 22.95], [6.03, 15.07, 22.89], [4.79, 10.4, 22.91], [2.3, 0.17, 24.16], [11.15, 16.35, 24.53], [8.89, 16.38, 24.08], [6.39, 11.63, 23.98], [5.23, 13.58, 24.48], [1.97, 9.61, 25.08], [3.56, 15.34, 24.94], [10.65, 12.12, 25.28], [8.39, 11.44, 25.08], [4.23, 9.21, 24.85], [0.78, 2.02, 38.06], [2.84, 8.17, 38.08], [9.28, 4.39, 37.52], [9.06, 7.09, 37.4], [1.8, 6.14, 36.69], [11.02, 12.33, 36.73], [2.76, 2.95, 36.59], [10.61, 9.16, 36.61], [4.33, 5.06, 35.99], [4.04, 7.8, 35.51], [0.72, 4.14, 35.15], [2.61, 10.34, 35.13], [9.11, 6.63, 34.67], [8.86, 9.33, 34.44], [1.58, 8.34, 33.65], [2.12, 2.17, 33.66], [2.62, 5.22, 33.67], [10.36, 11.45, 33.69], [4.11, 7.34, 32.89], [9.31, 3.87, 32.64], [10.35, 6.33, 32.2], [7.89, 6.35, 32.18], [8.89, 8.8, 31.72], [4.32, 5.33, 31.48], [11.19, 10.44, 30.77], [1.95, 4.26, 30.85], [2.41, 7.34, 30.61], [5.8, 7.42, 30.67], [3.96, 9.44, 29.99], [9.12, 6.03, 29.74], [10.09, 8.48, 29.19], [3.4, 2.29, 29.32], [4.29, 4.82, 28.84], [4.14, 7.52, 28.28], [6.66, 6.34, 27.72], [1.87, 6.66, 27.03], [2.24, 9.69, 28.01], [1.45, 3.56, 28.04], [9.4, 5.36, 27.19], [8.83, 8.14, 26.61], [9.51, 14.36, 38.06], [8.3, 2.0, 38.08], [8.19, 16.73, 37.52], [4.7, 0.92, 37.4], [10.53, 18.48, 36.69], [6.66, 6.16, 36.73], [11.48, 15.29, 36.59], [6.25, 2.99, 36.61], [3.24, 17.4, 35.99], [9.5, 1.63, 35.51], [9.45, 16.48, 35.15], [8.07, 4.17, 35.13], [4.75, 0.46, 34.67], [4.49, 3.16, 34.44], [7.03, 2.17, 33.65], [10.85, 14.51, 33.66], [11.34, 17.56, 33.67], [6.0, 5.28, 33.69], [9.57, 1.17, 32.89], [8.22, 16.21, 32.64], [6.0, 0.15, 32.24], [3.54, 0.18, 32.21], [4.58, 2.64, 31.8], [3.21, 17.66, 31.51], [6.85, 4.34, 30.74], [10.67, 16.6, 30.82], [7.89, 1.18, 30.65], [1.43, 1.24, 30.71], [9.41, 3.3, 30.01], [8.05, 18.39, 29.83], [5.8, 2.33, 29.34], [12.07, 14.62, 29.26], [3.2, 17.15, 28.89], [9.62, 1.37, 28.3], [2.31, 0.21, 27.93], [7.27, 0.43, 27.1], [7.71, 3.41, 27.93], [10.13, 15.93, 27.98], [8.09, 17.88, 27.27], [4.65, 2.31, 26.87], [5.15, 8.19, 38.06], [7.21, 14.34, 38.08], [3.83, 10.56, 37.52], [3.61, 13.26, 37.4], [6.17, 12.31, 36.69], [5.57, 18.5, 36.73], [7.12, 9.12, 36.59], [5.15, 15.33, 36.61], [8.69, 11.23, 35.99], [8.41, 13.97, 35.51], [5.09, 10.31, 35.15], [6.98, 16.51, 35.13], [3.66, 12.8, 34.67], [3.4, 15.5, 34.44], [5.94, 14.51, 33.65], [6.49, 8.34, 33.66], [6.98, 11.39, 33.67], [4.9, 17.62, 33.69], [8.48, 13.51, 32.89], [3.86, 10.04, 32.64], [4.88, 12.49, 32.2], [2.43, 12.51, 32.17], [3.47, 14.96, 31.78], [8.66, 11.49, 31.46], [5.75, 16.69, 30.75], [6.29, 10.52, 30.66], [6.81, 13.56, 30.7], [10.15, 13.59, 30.68], [8.3, 15.66, 29.98], [3.62, 12.16, 29.71], [4.68, 14.66, 29.34], [7.66, 8.47, 29.1], [8.7, 10.98, 28.79], [8.53, 13.71, 28.26], [11.0, 12.67, 27.21], [6.07, 12.68, 27.95], [6.59, 15.72, 27.88], [5.57, 9.79, 27.78], [3.74, 11.77, 26.95], [3.51, 14.81, 26.87]], "largest_force_eV_per_A": 0.074}, "run_times": ["structure search with the learned potential PET-MAD and D3 (320 atoms): 1,232 s on 16 vCPUs (Intel Xeon).", "r²SCAN+rVV10 potentials and edges of a bulk crystal in our DFT code (40 atoms): 14 s on 16 vCPUs (AMD EPYC).", "HSE06 band edges of a bulk crystal in our DFT code (40 atoms): 18 s on 60 vCPUs (AMD EPYC).", "r²SCAN+rVV10 relaxation of a slab in our DFT code, 3 runs (320 atoms): 1,513 to 3,184 s each on 60 vCPUs (AMD EPYC, Intel Xeon).", "r²SCAN+rVV10 single point of a slab in our DFT code, 3 runs (320 atoms): 872 to 1,208 s each on 60 vCPUs (Intel Xeon).", "r²SCAN+rVV10 relaxation of a slab in our DFT code, 4 runs (120 to 200 atoms): 409 to 567 s each on 16 vCPUs (AMD EPYC, Intel Xeon).", "r²SCAN+rVV10 single point of a slab in our DFT code, 4 runs (120 to 200 atoms): 280 to 682 s each on 16 vCPUs (AMD EPYC).", "r²SCAN+rVV10 relaxation of a slab in our DFT code, with no result as it stopped with an error, 6 runs: 653 to 880 s each on 16 vCPUs (AMD EPYC, Intel Xeon)."]}